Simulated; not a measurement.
{"subject": "Segregation of Al to the (10-11)[1-210] symmetric tilt boundary of Ru (hcp)", "series": ["Guests at the (10-11)[1-210] symmetric tilt boundary of Ru (hcp), in which the guest changes", "Al at the grain boundaries of Ru (hcp), in which the boundary changes", "Al at the (10-11)[1-210] symmetric tilt boundary of hcp metals, in which the host changes"], "method": "Plane-wave PAW r²SCAN, at a cutoff of 450 eV, with no spin–orbit coupling, zero-point energy or entropy. The periodic cell has 140 sites and one guest for every 0.66 nm² of the boundary, 8.3 Å from its images. Its size is fixed, and its second boundary, whose atoms are held, is 14.4 Å away. The learned potential PET-MAD proposed forms at the boundary from 19 starts. r²SCAN relaxed 4 of those forms, mostly the likeliest to be lowest. The perfect crystal, in a cell of 96 sites, was searched likewise. The starts had the guest both on sites and in holes, and an atom that it replaces goes to the perfect crystal. A guest beside a vacancy wasn't tried, and a large one may lie lower there. Relaxations ran to 0.015 eV/Å, looser than the program's default, on 6 k-points with a Gaussian smearing of 0.25 eV. Each energy is a single point on 29 k-points, at a smearing of 0.15 eV, with a search for lower electronic states, extrapolated to no smearing. In those the program solves a few k-points and interpolates to the rest, which isn't its default, and the search's trials take a coarser mesh. The other cells' meshes are about as dense. The other methods are such single points on r²SCAN's lowest structures, scaled to their own volume of Ru: PBEsol (360 eV, lengths × 0.9954) and RPBE (360 eV, lengths × 1.0116). Neighbours are an element's atoms up to 1.25 times as far as its nearest. A segregation energy is a form's energy less that of the guest's lowest form in the perfect crystal, so a negative one means that the boundary binds it. Whether the guest would dissolve or precipitate isn't tested.", "known_errors": "In our tests on 14 cases in metals, twice the area moved the lowest segregation energy by 0.04 eV on average (6% of the mean size, and at most 0.20 eV), and the change in the work of separation by 0.05 eV on average (5% of the mean size, and at most 0.39 eV). Harder searches on other potentials found a form over 0.05 eV lower, in the bulk or at the boundary, in none of 40 random cases, and on the faces in 1 of 40.", "lab_check": "This sort missed its lab check, of segregation energies in metals. Differences between guests' enthalpies in one metal were off by 0.43 eV, or 139% of their measured size. The median of three of our higher-energy boundaries stood for a polycrystal. Ours is the lowest site's energy at 0 K, while a measurement is made hot, and averages over many sites.", "clean_boundary": {"method": "r²SCAN", "crystal": "hcp", "disorientation_deg": 57.59, "energy_J_m2": 0.591, "excess_volume_A": 0.06, "work_of_separation_J_m2": 5.73, "roomiest_hole_radius_A": 1.89, "roomiest_hole_radius_in_the_bulk_A": 1.89, "repeat_in_coincidence_cells": 1, "found_by": "A search of 1,969 trials on interatomic potentials, ranked by the learned PET-MAD, varied the grains' slide, the boundary's number of atoms and its repeat, at the crystal's composition. r²SCAN relaxed the lowest candidates, and this is the lowest of those that ended soundly, or the simplest that ties with it."}, "in_the_perfect_crystal": [{"form": "in place of Ru", "r²SCAN": {"site_without_the_guest": {"neighbours": "12 Ru at a mean 2.67 Å", "Voronoi_volume_A3": 13.5}, "guest_to_neighbours_A": {"Ru": [2.67, 2.67, 2.67, 2.67, 2.67, 2.67, 2.72, 2.72, 2.72, 2.72, 2.72, 2.72]}, "guest_Voronoi_volume_A3": 13.8, "largest_move_of_the_host_A": 0.03, "guest_Bader_charge_e": 2.05}}], "at_the_boundary": [{"form": "in place of Ru, on the plane (the tightest site)", "such_places_per_nm2": 7.6, "r²SCAN": {"site_without_the_guest": {"neighbours": "11 Ru at a mean 2.61 Å", "Voronoi_volume_A3": 13.0}, "guest_to_neighbours_A": {"Ru": [2.55, 2.55, 2.62, 2.62, 2.62, 2.62, 2.62, 2.66, 2.66, 2.71, 2.71]}, "guest_Voronoi_volume_A3": 13.2, "largest_move_of_the_host_A": 0.07, "guest_Bader_charge_e": 2.08, "segregation_energy_eV": -0.51}}, {"form": "in place of Ru, 2.3 Å from the plane", "such_places_per_nm2": 15.21, "r²SCAN": {"site_without_the_guest": {"neighbours": "12 Ru at a mean 2.69 Å", "Voronoi_volume_A3": 13.7}, "guest_to_neighbours_A": {"Ru": [2.53, 2.63, 2.64, 2.64, 2.72, 2.72, 2.72, 2.72, 2.75, 2.75, 2.92, 2.92]}, "guest_Voronoi_volume_A3": 14.1, "largest_move_of_the_host_A": 0.05, "guest_Bader_charge_e": 2.0}}, {"form": "in place of Ru, 1.9 Å from the plane", "such_places_per_nm2": 15.21, "r²SCAN": {"site_without_the_guest": {"neighbours": "12 Ru at a mean 2.68 Å", "Voronoi_volume_A3": 13.6}, "guest_to_neighbours_A": {"Ru": [2.58, 2.63, 2.63, 2.68, 2.68, 2.7, 2.73, 2.73, 2.75, 2.75, 2.76, 2.76]}, "guest_Voronoi_volume_A3": 13.9, "largest_move_of_the_host_A": 0.07, "guest_Bader_charge_e": 2.03}}, {"form": "in place of Ru, on the plane (the roomiest site)", "such_places_per_nm2": 7.6, "r²SCAN": {"site_without_the_guest": {"neighbours": "13 Ru at a mean 2.75 Å", "Voronoi_volume_A3": 14.1}, "guest_to_neighbours_A": {"Ru": [2.62, 2.62, 2.64, 2.73, 2.73, 2.76, 2.76, 2.76, 2.76, 2.91, 2.91, 2.91, 2.91]}, "guest_Voronoi_volume_A3": 14.5, "largest_move_of_the_host_A": 0.04, "guest_Bader_charge_e": 1.96}}], "lowest_form": {"segregation_energy_eV": {"r²SCAN": -0.51, "PBEsol": -0.51, "RPBE": -0.46}, "agreement": "The methods agree on the sign. In r²SCAN, PBEsol and RPBE the boundary binds the guest. They span 0.05 eV, or 10% of the largest."}, "cohesion": {"method": "The cell is parted at the weakest cut that was found for the clean boundary (others may be as weak) by 13 Å of vacuum, with a dipole correction, and relaxed. The change in the work of separation is the guest's energy on the faces less that in its lowest form at the boundary (Rice and Wang's measure), so a positive one strengthens it and a negative one embrittles it. This is ideal brittle parting, with no plasticity, and it matters only as far as the guest gathers there. r²SCAN relaxed 3 of the potential's forms on the faces.", "lab_check": "This sort passed its lab check, of the sign of a guest's effect on cohesion in metals. Most of those measurements are loose, and the size of the change is unchecked.", "with_the_guest_in_its_lowest_form_on_or_just_under_either_face": {"form": "in place of Ru, in the outermost plane of a face", "r²SCAN": {"site_without_the_guest": {"neighbours": "8 Ru at a mean 2.63 Å"}, "guest_to_neighbours_A": {"Ru": [2.65, 2.67, 2.67, 2.71, 2.71, 2.72, 2.72, 2.72]}, "largest_move_of_the_host_A": 0.06, "guest_Bader_charge_e": 1.49, "change_in_work_function_eV": -0.04, "segregation_energy_eV": -1.12}, "change_in_work_of_separation_eV_per_guest": {"r²SCAN": -0.62, "PBEsol": -0.73, "RPBE": -0.53}, "at_this_coverage": {"r²SCAN": {"J_m2": -0.15, "percent_of_the_clean_work": -2.6}}, "agreement": "The methods agree on the sign. In r²SCAN, PBEsol and RPBE it lowers the work of separation of the boundary. They span 0.20 eV, or 27% of the largest."}, "with_the_guest_left_where_that_cut_finds_it": "the same form"}, "structure": {"about": "The lowest form at the boundary, relaxed in r²SCAN, in Å, from the guest outwards. The boundary is normal to z.", "cell": [[6.76, -4.863, 0.0], [6.76, 4.863, 0.0], [0.0, 0.0, 28.861]], "atoms": "Al 0.00 0.00 0.00; Ru 0.00 1.17 2.26; Ru 0.00 1.17 -2.26; Ru -1.38 -1.14 1.91; Ru 1.38 -1.14 1.91; Ru 1.38 -1.15 -1.91; Ru -1.38 -1.14 -1.91; Ru 0.00 -2.62 0.00; Ru -1.32 2.31 0.00; Ru 1.32 2.31 0.00; Ru -2.71 0.06 0.00; Ru 2.71 0.06 0.00; Ru -2.69 -2.55 0.00; Ru 2.70 -2.55 0.00; Ru -2.70 1.14 -2.28; Ru -2.70 1.14 2.28; Ru 2.70 1.14 2.28; Ru 2.70 1.14 -2.28; Ru 0.00 3.71 1.86; Ru 0.00 3.71 -1.87; Ru -1.35 0.03 4.29; Ru -1.35 0.03 -4.29; Ru 1.35 0.03 4.29; Ru 1.35 0.03 -4.29; Ru 0.00 -2.23 3.96; Ru 0.00 -2.23 -3.96; Ru -1.35 -3.72 2.27; Ru -1.35 -3.72 -2.27; Ru 1.35 -3.72 2.27; Ru 1.35 -3.72 -2.27; Ru -4.05 -1.13 -1.90; Ru -4.05 -1.13 1.90; Ru 4.05 -1.13 1.90; Ru 4.05 -1.13 -1.90; Ru -1.35 2.64 3.98; Ru -1.35 2.64 -3.98; Ru 1.36 2.64 3.98; Ru 1.36 2.64 -3.98; Ru -2.69 -2.22 3.96; Ru -2.69 -2.22 -3.96; Ru 2.70 -2.22 3.96; Ru 2.70 -2.22 -3.96; Ru -5.39 0.05 0.00; Ru 5.39 0.05 0.00; Ru -4.05 0.02 4.30; Ru -4.05 0.02 -4.30; Ru 4.06 0.02 4.30; Ru 4.06 0.02 -4.30; Ru 0.00 1.51 6.01; Ru 0.00 1.51 -6.01; Ru 0.00 -1.11 6.36; Ru 0.00 -1.11 -6.36; Ru 0.00 -4.84 4.29; Ru 0.00 -4.84 -4.30; Ru -2.70 1.51 6.02; Ru -2.70 1.51 -6.02; Ru 2.71 1.51 6.02; Ru 2.71 1.51 -6.02; Ru -2.70 -1.11 6.36; Ru -2.70 -1.11 -6.36; Ru 2.71 -1.11 6.36; Ru 2.71 -1.11 -6.36; Ru -1.35 -3.35 -6.02; Ru -1.35 -3.35 6.02; Ru 1.35 -3.35 6.02; Ru 1.35 -3.35 -6.02; Ru -1.35 3.75 6.36; Ru -1.35 3.75 -6.36; Ru 1.36 3.75 6.36; Ru 1.36 3.75 -6.36; Ru -1.35 0.38 8.07; Ru 1.36 0.38 8.07; Ru -1.35 0.38 -8.07; Ru 1.35 0.38 -8.07; Ru -1.35 -2.24 8.41; Ru -1.35 -2.24 -8.41; Ru 1.36 -2.24 8.41; Ru 1.36 -2.24 -8.41; Ru 0.00 2.63 -8.41; Ru 0.00 2.63 8.41; Ru -4.05 0.39 8.06; Ru -4.05 0.39 -8.06; Ru 4.06 0.39 8.06; Ru 4.06 0.39 -8.06; Ru -2.70 2.63 8.41; Ru -2.70 2.63 -8.41; Ru 2.71 2.63 8.41; Ru 2.71 2.63 -8.41; Ru 0.00 -4.48 8.06; Ru 0.00 -4.48 -8.06; Ru 0.00 -0.75 -10.13; Ru 0.00 -0.75 10.13; Ru -2.70 -0.75 -10.13; Ru -2.70 -0.75 10.13; Ru 2.71 -0.75 -10.13; Ru 2.71 -0.75 10.13; Ru -1.35 1.50 10.46; Ru -1.35 1.50 -10.46; Ru 1.36 1.50 10.46; Ru 1.36 1.50 -10.46; Ru 0.00 -3.36 10.45; Ru 0.00 -3.36 -10.45; Ru -4.05 1.50 10.45; Ru -4.05 1.50 -10.45; Ru 4.06 1.50 10.45; Ru 4.06 1.50 -10.45; Ru -5.40 -0.75 10.13; Ru -5.41 -0.75 -10.13; Ru 5.41 -0.75 -10.13; Ru 5.41 -0.75 10.13; Ru -1.35 -1.88 -12.15; Ru -1.35 -1.88 12.15; Ru 1.36 -1.88 12.15; Ru 1.36 -1.88 -12.15; Ru 0.00 2.99 12.15; Ru 0.00 2.99 -12.15; Ru 0.00 0.41 -12.55; Ru 0.00 0.41 12.55; Ru -2.70 0.41 -12.55; Ru -2.70 0.41 12.55; Ru 2.71 0.41 -12.55; Ru 2.71 0.41 12.55; Ru -4.05 -1.88 12.15; Ru -4.05 -1.87 -12.15; Ru 4.06 -1.87 -12.15; Ru 4.06 -1.88 12.15; Ru -5.40 0.41 -12.55; Ru -5.40 0.41 12.55; Ru 5.41 0.41 -12.55; Ru 5.41 0.41 12.55; Ru -1.35 -0.79 14.43; Ru 1.36 -0.79 14.43; Ru -1.35 1.84 14.43; Ru 1.36 1.84 14.43; Ru 0.00 -3.02 14.43; Ru 0.00 4.08 14.43; Ru -4.05 -0.79 14.43; Ru 4.06 -0.79 14.43; Ru -4.05 1.84 14.43; Ru 4.06 1.84 14.43"}, "run_times": ["relaxations with the learned potential PET-MAD, which propose the guest's sites, 3 runs (96 to 140 atoms): 134 to 265 s each on 16 vCPUs (AMD EPYC).", "r²SCAN relaxation, 9 runs (96 to 140 atoms): 79 to 505 s each on 8 vCPUs (AMD EPYC).", "r²SCAN single point, with a search for lower electronic states, in the DFT code, 2 runs (96 atoms): 659 to 691 s each on 8 vCPUs (AMD EPYC).", "PBEsol stresses of the perfect crystal, for its lattice, in the DFT code (2 atoms): 13 s on 16 vCPUs (AMD EPYC).", "PBEsol single point, with a search for lower electronic states, in the DFT code, 2 runs (96 atoms): 295 to 441 s each on 8 vCPUs (AMD EPYC).", "RPBE stresses of the perfect crystal, for its lattice, in the DFT code (2 atoms): 13 s on 16 vCPUs (AMD EPYC).", "RPBE single point, with a search for lower electronic states, in the DFT code, 2 runs (96 atoms): 255 to 530 s each on 8 vCPUs (AMD EPYC).", "r²SCAN single point, with a search for lower electronic states, in the DFT code (140 atoms): 46 s on one H100.", "r²SCAN single point, with a search for lower electronic states, in the DFT code, 6 runs (140 atoms): 45 to 90 s each on one H200.", "PBEsol single point, with a search for lower electronic states, in the DFT code, 4 runs (140 atoms): 20 to 44 s each on one H200.", "RPBE single point, with a search for lower electronic states, in the DFT code, 4 runs (140 atoms): 24 to 36 s each on one H200.", "r²SCAN relaxation (140 atoms): 17 s on one H100.", "r²SCAN relaxation, 4 runs (140 to 141 atoms): 15 to 20 s each on one H200."]}